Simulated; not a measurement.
{"film": "amorphous In–Ga–Zn oxide (In:Ga:Zn = 3:2:1)", "defect": "two H in an oxygen vacancy", "series": "Pairs of H in oxygen vacancies in amorphous In–Ga–Zn oxide (In:Ga:Zn = 3:2:1), from site to site", "method": "Plane-wave PAW DFT in our DFT code, at the one k-point (¼, ¼, ¼) and at the film's own fixed lattice. r²SCAN found the structures, with the middle of a smooth cutoff at 330 eV in the searches and then at 540 eV. HSE06, DD-PBE0 and HISS are single points at those structures, at 510 eV. DD-PBE0 has 1/ε∞ = 0.267 of exact exchange, by the film's calculated ε∞, and HISS is a double range-separated hybrid. An even number of electrons was relaxed without spin, and then tested for a lower magnetic state in r²SCAN, but in the hybrids only at saddles with a narrow gap. \"HSE06, relaxed\" is no single point, but has each structure converged again in HSE06. At each charge DFT relaxed starting structures about the site, and for a full shell that stayed there a learned potential proposed more. The lowest form at the site was taken, which needn't be the lowest in the cell. Where hops were searched, it then settled, step by step, into any lower minimum that it reaches with its electrons kept, either over less than 0.2 eV or, if that minimum is no hop away, by a way no higher than its lowest hop. Values are for the settled form unless they say otherwise. At charge 0 only forms with both H on metals were searched, and others may lie lower. At +2, which was searched less widely, the pair is H₂, or one H on metal with a hydroxyl near it. A hop moves an O or H by over 1.5 Å to another site, or changes what an H is bonded to. It keeps any trapped electrons at every minimum and saddle on its way, and in r²SCAN has a barrier back of at least 0.15 eV. Its barrier is r²SCAN's highest saddle over the start, with no zero-point energy or correction for images. Where it has several, those within 0.1 eV of that one were tested too, and some lower ones, as where its prefactor is large. Its rate adds the waiting time over any of them that lengthens the wait by a quarter or more in some method. An untested one may still be the slowest. A rate is along that one way, and counts no time in any minimum but the start. A hop's end may fall further. A single hop may be undone, so these aren't the activation energies of diffusion. Climbing-image nudged elastic bands (NEBs) ran towards the likeliest neighbouring minima. A saddle was sought at each hump, and any that converged was relaxed down both sides, until saddles, or NEBs with no hump, joined the two ends, or a few rounds had run. The lowest hops found are given, with each sort of end in turn. Rates are from harmonic transition-state theory with quantum modes and no thermal expansion, times Skodje and Truhlar's tunnelling factor for a parabolic barrier. A prefactor is one saddle's rate divided by exp(−barrier/kT), so it includes the zero-point energy, which the barrier leaves out. Every method's rate has r²SCAN's prefactor, in which any other mode within 15 cm⁻¹ of zero counts as 15. The modes are the whole cell's, at the lower cutoff. Structures and charges are r²SCAN's. In, Ga and Zn count as bonded to O within 2.65, 2.35 and 2.5 Å, and to H within 2.45, 2.2 and 2.25. A bond to O is broken or made if it passes that by 0.15 Å on both sides. Coordinates are in Å from the O, the vacant site, the H or the middle of two H.", "film's_making": "The film is modelled by 8 cubic, periodic and stoichiometric cells of 174 atoms, with no surface and no hydrogen of their own. A learned potential cooled each from a melt, at 10 K/ps from 1,900 to 700 K, at no pressure. r²SCAN relaxed the cells to zero pressure, though a cube keeps a shear stress of about 1 GPa, and aged them: it put a vacancy (neutral, and +2) or a proton at each O, or a hydride beside each metal atom, relaxed, undid that and relaxed again, and kept any form that was over 0.04 eV lower with no O–O or metal–metal bond. A wider search can still find lower ones. A sputtered or ALD film isn't made so, and its structure may differ.", "known_errors": "At 34 sites r²SCAN's search was repeated with twice the effort and another seed. Of their 50 lowest barriers, 37 stayed within 0.05 eV. The rest moved by a median of 24%, and three several-fold, mostly as the defect began in another form. At the full cutoff and with opposite finite differences, 12 hops' r²SCAN prefactors moved by 0.08 of a decade (root mean square; 20%), but the harmonic approximation itself wasn't tested. Converged again in cells eight times as large, in r²SCAN at the lower cutoff, 61 barriers moved by 0.10 eV (root mean square; 12% of their mean), and most where the defect rearranges the film widely. Nine more had saddles whose filled level lay over r²SCAN's conduction edge or within 0.3 eV of it, and at least four of those ionised. Even with their electrons kept at the defect, the nine fell by 25% on average (17% in HSE06 at those structures), and two by over 75%. At the same structures, 31 r²SCAN barriers differed in VASP by 0.05 eV (root mean square; 6%). Against the RPA at the same structures, 36 barriers of defects with H were on average 12% lower in r²SCAN, and 7 to 8% in HSE06 and DD-PBE0, while HISS's scattered by 12%. For 24 of bare vacancies, the root mean square difference was 5% in HSE06 and DD-PBE0, 10% in r²SCAN and 14% in HISS.", "lab_check": "We found no measured barrier or rate that is known to be this defect's, so these values are unchecked. Models of films' anneals and transistors' drift that were built on like calculations have missed their tests against measurements.", "cell": {"atoms": "In36 Ga24 Zn12 O102", "side_Å": 13.09, "film's_density_g/cm³": 6.15}, "site": "cell 6, site 150 (InGaZn), an O that was chosen at random, apart from its cell's others", "charges": [{"charge": "0", "start": {"vacant_O_site_in_the_perfect_film": {"its_metals_(and_how_many_O_each_has)": "Ga at 1.82 Å (4 O), Zn at 1.88 Å (4 O), In at 2.14 Å (5 O)", "Bader_charge_e": -1.28, "electron's_potential_energy_over_the_mean_at_O_eV": 0.2}, "hydrogen_is": "two H on metals", "hydrogen": [{"nearest_O_Å": 2.495, "its_metals": "Ga at 1.61 Å (3 O), In at 2.07 Å (4 O)", "other_H_Å": 2.427, "Bader_charge_e": -0.46}, {"nearest_O_Å": 2.436, "its_metals": "Zn at 1.53 Å (3 O), Ga at 2.00 Å (3 O)", "other_H_Å": 2.427, "Bader_charge_e": -0.41}]}, "search": "31 relaxations at neighbouring places, 18 NEBs and 25 saddles", "ionising": "It can give electrons to the conduction band, as it becomes one H on metal and a hydroxyl. In r²SCAN the lowest such way found has its top 1.50 eV over the start. That is only an upper bound, and has no rate, since the band lies well over its true edge at this k-point.", "hops": [{"hop": "H moves among the metals", "saddles_on_the_way": 1, "H_moves_Å": [3.52, 1.21], "film's_change": {"furthest_move": "O by 1.49 Å", "move_over_0.5_Å": "5 O", "bonds_broken": "3 In–O", "bonds_made": "1 In–O and 1 Ga–O"}, "saddle": {"its_unstable_mode_moves_most": "H", "hydrogen": [{"nearest_O_Å": 2.462, "its_metals": "Zn at 1.69 Å (3 O), In at 2.32 Å (5 O)", "other_H_Å": 2.407, "Bader_charge_e": -0.47}, {"nearest_O_Å": 2.516, "its_metals": "Ga at 1.66 Å (4 O), Zn at 1.69 Å (3 O)", "other_H_Å": 2.407, "Bader_charge_e": -0.46}], "atoms_within_3.5_Å_of_the_moving_H_xyz": "H 0.00 0.00 0.00; Zn 1.22 0.03 -1.16; In -0.71 -2.19 0.26; H 0.30 1.05 -2.14; O -0.15 -1.30 2.08; O 2.17 1.09 0.45; Zn 1.66 -0.58 1.73; In 0.52 2.34 0.62; O -2.03 -1.02 -1.03; O 1.59 -1.89 -1.13; O -0.94 1.71 1.99; Ga -1.30 -0.05 2.79; Ga -3.14 0.14 -0.08; Ga -0.83 2.20 -2.53; O -2.94 -0.19 1.84", "imaginary_wavenumber_cm⁻¹": 236}, "end": {"hydrogen_is": "two H on metals", "hydrogen": [{"nearest_O_Å": 2.419, "its_metals": "Zn at 1.85 Å (3 O), In at 1.88 Å (5 O), Zn at 2.17 Å (4 O)", "other_H_Å": 2.768, "Bader_charge_e": -0.48}, {"nearest_O_Å": 2.548, "its_metals": "Ga at 1.72 Å (4 O), Zn at 1.74 Å (3 O)", "other_H_Å": 2.768, "Bader_charge_e": -0.47}]}, "end_over_the_start_eV": {"r²SCAN": 0.19, "HSE06": 0.03, "DD-PBE0": 0.02, "HISS": -0.03, "HSE06, relaxed": 0.03}, "barrier_eV": {"r²SCAN": 0.79, "HSE06": 0.81, "DD-PBE0": 0.83, "HISS": 0.99, "HSE06, relaxed": 0.78}, "barrier's_range_across_methods": {"eV": 0.21, "percent_of_their_mean": 25}, "zero-point_change_eV": -0.07, "rates": {"100 °C": {"prefactor_THz": 36.0, "log10_of_the_rate_per_second": {"r²SCAN": 2.9, "HSE06": 2.6, "DD-PBE0": 2.3, "HISS": 0.2, "HSE06, relaxed": 3.0}, "range_in_decades": 2.8, "H's_rate_over_D's": 1.6}, "250 °C": {"prefactor_THz": 24.0, "log10_of_the_rate_per_second": {"r²SCAN": 5.8, "HSE06": 5.5, "DD-PBE0": 5.3, "HISS": 3.9, "HSE06, relaxed": 5.9}, "range_in_decades": 2.0, "H's_rate_over_D's": 1.4}, "400 °C": {"prefactor_THz": 20.0, "log10_of_the_rate_per_second": {"r²SCAN": 7.4, "HSE06": 7.2, "DD-PBE0": 7.1, "HISS": 5.9, "HSE06, relaxed": 7.5}, "range_in_decades": 1.6, "H's_rate_over_D's": 1.3}}}, {"hop": "from two H on metals to one H on metal and a hydroxyl", "saddles_on_the_way": 1, "H_moves_Å": [1.64, 0.94], "film's_change": {"furthest_move": "O by 0.51 Å", "move_over_0.5_Å": "1 O"}, "saddle": {"its_unstable_mode_moves_most": "H", "hydrogen": [{"nearest_O_Å": 1.384, "next_O_Å": 2.55, "between_those_O_Å": 3.04, "nearest_O's_metals": "Ga at 1.84 Å (4 O), In at 2.16 Å (6 O)", "its_metals": "Ga at 1.82 Å (3 O)", "other_H_Å": 2.901, "Bader_charge_e": 0.01}, {"nearest_O_Å": 2.384, "its_metals": "Zn at 1.57 Å (3 O), Ga at 1.95 Å (4 O)", "other_H_Å": 2.901, "Bader_charge_e": -0.42}], "atoms_within_3.5_Å_of_the_moving_H_xyz": "H 0.00 0.00 0.00; O -0.58 -1.18 0.43; Ga -0.06 1.33 -1.24; Zn 2.24 -0.62 -0.40; Ga -2.16 -0.52 1.10; O -1.10 0.05 -2.30; In 1.40 1.75 1.62; O -2.25 1.32 1.10; H 2.19 -0.16 -1.90; O 2.81 0.27 1.26; O -0.03 1.01 2.96; In 0.30 -2.96 1.30; Ga -1.00 -1.76 -2.60; O 1.26 3.07 0.09; O 2.31 -2.47 0.18; O -1.26 2.89 -1.25; O 1.11 2.11 -2.50", "imaginary_wavenumber_cm⁻¹": 1288}, "end": {"hydrogen_is": "one H on metal and a hydroxyl", "hydrogen": [{"nearest_O_Å": 0.984, "next_O_Å": 2.58, "between_those_O_Å": 3.01, "nearest_O's_metals": "Ga at 1.88 Å (4 O), In at 2.21 Å (6 O)", "other_H_Å": 3.233, "Bader_charge_e": 0.53}, {"nearest_O_Å": 2.369, "its_metals": "Zn at 1.58 Å (3 O), Ga at 1.88 Å (4 O)", "other_H_Å": 3.233, "Bader_charge_e": -0.42}], "trapped_electrons": {"of_the_highest_filled_level": "Ga with 3 O has 21% (and gains 0.82 e), In with 4 O has 7% (and gains 0.24 e)", "closest_of_those_metals": "Ga–In at 3.03 Å, against 3.31 in the perfect film"}}, "end_over_the_start_eV": {"r²SCAN": 0.35, "HSE06": 0.27, "DD-PBE0": 0.3, "HISS": 0.48, "HSE06, relaxed": 0.29}, "barrier_eV": {"r²SCAN": 0.95, "HSE06": 0.93, "DD-PBE0": 0.96, "HISS": 1.16, "HSE06, relaxed": 0.95}, "barrier's_range_across_methods": {"eV": 0.23, "percent_of_their_mean": 23}, "zero-point_change_eV": -0.1, "rates": {"100 °C": {"prefactor_THz": 570.0, "log10_of_the_rate_per_second": {"r²SCAN": 2.0, "HSE06": 2.1, "DD-PBE0": 1.7, "HISS": -1.0, "HSE06, relaxed": 1.9}, "range_in_decades": 3.1, "H's_rate_over_D's": 4.8}, "250 °C": {"prefactor_THz": 150.0, "log10_of_the_rate_per_second": {"r²SCAN": 5.1, "HSE06": 5.2, "DD-PBE0": 4.9, "HISS": 3.0, "HSE06, relaxed": 5.0}, "range_in_decades": 2.2, "H's_rate_over_D's": 2.5}, "400 °C": {"prefactor_THz": 88.0, "log10_of_the_rate_per_second": {"r²SCAN": 6.9, "HSE06": 7.0, "DD-PBE0": 6.7, "HISS": 5.2, "HSE06, relaxed": 6.8}, "range_in_decades": 1.7, "H's_rate_over_D's": 2.0}}, "notes": ["At the end, in r²SCAN, the highest filled level lies over the conduction edge or within 0.3 eV of it, so in a larger cell the band may take its electrons."]}, {"hop": "from two H on metals to H₂", "saddles_on_the_way": 3, "H_moves_Å": [2.72, 1.81], "film's_change": {"furthest_move": "Zn by 1.22 Å", "move_over_0.5_Å": "1 Zn", "bonds_broken": "2 Zn–O", "bonds_made": "1 In–O and 1 Zn–O"}, "saddle": {"its_unstable_mode_moves_most": "H", "hydrogen": [{"nearest_O_Å": 2.459, "its_metals": "Zn at 1.73 Å (3 O), Ga at 1.98 Å (4 O)", "other_H_Å": 1.063, "Bader_charge_e": -0.15}, {"nearest_O_Å": 2.476, "its_metals": "In at 2.02 Å (5 O), In at 2.11 Å (5 O)", "other_H_Å": 1.063, "Bader_charge_e": -0.34}], "atoms_within_3.5_Å_of_the_moving_H_xyz": "H 0.00 0.00 0.00; H 0.98 0.42 0.03; Zn -0.59 -1.35 0.91; Ga -1.81 0.67 -0.45; O -0.79 1.59 -1.70; O -0.74 2.18 0.98; O 0.75 -0.50 2.34; In 0.92 2.38 -0.49; O 2.55 -1.50 0.11; In -0.44 1.16 2.70; In 2.71 0.27 1.22; O 0.78 -1.15 -2.81; O 2.09 1.29 -2.00; Ga 2.21 -1.58 -1.68; O -2.98 -0.68 -1.22; O 0.30 -3.11 1.18; In 0.38 0.94 -3.24; O -2.39 -2.05 1.46", "imaginary_wavenumber_cm⁻¹": 863}, "end": {"hydrogen_is": "H₂", "hydrogen": [{"nearest_O_Å": 2.437, "its_metals": "Zn at 2.23 Å (2 O)", "other_H_Å": 0.753, "Bader_charge_e": -0.03}, {"nearest_O_Å": 2.058, "its_metals": "In at 2.27 Å (5 O)", "other_H_Å": 0.753, "Bader_charge_e": -0.04}], "trapped_electrons": {"of_the_highest_filled_level": "Zn with 2 O has 19% (and gains 0.52 e), Ga with 3 O has 18% (and gains 0.60 e)", "closest_of_those_metals": "Zn–Ga at 2.49 Å, against 3.25 in the perfect film"}}, "end_over_the_start_eV": {"r²SCAN": 0.82, "HSE06": 0.74, "DD-PBE0": 0.75, "HISS": 0.79, "HSE06, relaxed": 0.76}, "barrier_eV": {"r²SCAN": 1.31, "HSE06": 1.28, "DD-PBE0": 1.31, "HISS": 1.42, "HSE06, relaxed": 1.3}, "barrier's_range_across_methods": {"eV": 0.14, "percent_of_their_mean": 11}, "zero-point_change_eV": -0.05, "rates": {"100 °C": {"prefactor_THz": 33.0, "log10_of_the_rate_per_second": {"r²SCAN": -4.2, "HSE06": -3.8, "DD-PBE0": -4.2, "HISS": -5.7, "HSE06, relaxed": -4.0}, "range_in_decades": 1.9, "H's_rate_over_D's": 2.8}, "250 °C": {"prefactor_THz": 17.0, "log10_of_the_rate_per_second": {"r²SCAN": 0.6, "HSE06": 0.9, "DD-PBE0": 0.6, "HISS": -0.5, "HSE06, relaxed": 0.7}, "range_in_decades": 1.4, "H's_rate_over_D's": 2.1}, "400 °C": {"prefactor_THz": 12.0, "log10_of_the_rate_per_second": {"r²SCAN": 3.3, "HSE06": 3.5, "DD-PBE0": 3.3, "HISS": 2.5, "HSE06, relaxed": 3.4}, "range_in_decades": 1.1, "H's_rate_over_D's": 1.8}}}]}], "note_on_the_runs": "A run of rough relaxations has up to four, with the time of all and the steps of the longest.", "run_times": ["rough r²SCAN relaxations of a search, in our DFT code, 8 runs (175 atoms): 251 to 588 s each on 8 vCPUs (AMD EPYC).", "rough r²SCAN bands, with their saddles and descents, in our DFT code, 18 runs (175 atoms): 136 to 1,593 s each on 8 vCPUs (AMD EPYC).", "r²SCAN saddle search and single point, in our DFT code, 4 runs (175 atoms): 205 to 345 s each on 8 vCPUs (AMD EPYC).", "single points in HSE06, DD-PBE0, HISS, with the search for lower states, in our DFT code, 6 runs (175 atoms): 822 to 3,639 s each on 16 vCPUs (AMD EPYC).", "HSE06 saddle search and single point, in our DFT code, 3 runs (175 atoms): 769 to 2,441 s each on 16 vCPUs (AMD EPYC).", "r²SCAN relaxation and single point, in our DFT code, 3 runs (175 atoms): 168 to 220 s each on 8 vCPUs (AMD EPYC).", "HSE06 relaxation and single point, in our DFT code, 3 runs (175 atoms): 529 to 693 s each on 16 vCPUs (AMD EPYC, Intel Xeon).", "the whole cell's rough r²SCAN force constants, by finite differences, in our DFT code, 4 runs (175 atoms): 181 to 202 s each on one H200."]}